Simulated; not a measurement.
{"formula": "La5InTe8", "space_group": "I-4", "property": "effective masses", "method": {"name": "r²SCAN+rVV10 without spin–orbit coupling or phonons, as the bare bands' conductivity masses, averaged over each edge's carriers at 300 K", "program": "The DFT code and BoltzTraP2 26.3.1", "known_error": "In our tests against HSE06 with spin–orbit coupling, r²SCAN's mean masses were 8% off for the electrons of 12 semiconductors and 13% off for the holes of nine, which were mostly too light."}, "notes": ["A carrier's mass is the harmonic mean over directions.", "The distance to the next band is the least at one k-point, among the states within 0.1 eV of the edge.", "A density-of-states mass gives the effective density of states at 300 K, and can lie under the conductivity mass where a band isn't parabolic.", "Spin–orbit coupling on its heavy atoms can change the masses markedly.", "Coordinates of k are in the reciprocal axes of the conventional cell.", "The remaining notes are on the crystal's structure and ground state.", "Without spin–orbit coupling, a narrow gap in r²SCAN+rVV10 of a compound of Sb, Te, Hg or Tl can be too wide as well as too narrow."], "structure": {"cell": {"a": 9.718, "c": 9.682}, "sites": [["La", "2a", 0, 0, 0], ["La", "8g", 0.1297, 0.2473, 0.6214], ["In", "2c", 0, 0.5, 0.25], ["Te", "8g", 0.0753, 0.3223, 0.9421], ["Te", "8g", 0.0769, 0.1697, 0.2981]], "relaxed_in": "r²SCAN+rVV10", "starting_structure": "a guess, made by putting other elements into another crystal's structure, and relaxing or resizing it with learned potentials"}, "values": {"electron_mass_mₑ": 0.73, "electron_masses_by_direction_mₑ": {"in the ab plane": 0.65, "along c": 0.95}, "electron_density_of_states_mass_mₑ": 0.65, "effective_density_of_conduction_states_at_300_K_per_cm3": 1.3e+19, "conduction_bottom_at": "Γ", "distance_to_the_next_conduction_band_eV": 0.1, "hole_mass_mₑ": 0.74, "hole_masses_by_direction_mₑ": {"in the ab plane": 0.56, "along c": 2.2}, "hole_density_of_states_mass_mₑ": 1.2, "effective_density_of_valence_states_at_300_K_per_cm3": 3.4e+19, "valence_top_at": "zone-boundary point k = (0.5, 0.5, 0)", "distance_to_the_next_valence_band_eV": 0.74}, "ground_state": {"method": "r²SCAN+rVV10", "program": "dft", "energy_above_hull_meV_per_atom": 20, "magnetic_order": "none"}, "run_times": {"this_property": ["r²SCAN+rVV10 single point with band energies, 5 runs (14 atoms, 4×4×4 k-mesh): from 16 s (bands at 20 k-points) to 1.9 min (bands at 320 k-points) on 16 vCPUs (AMD EPYC), summing to 6.1 min.", "r²SCAN+rVV10 single point with band energies (14 atoms, 4×4×4 k-mesh, bands at 5 k-points): 37 s on 4 vCPUs (AMD EPYC).", "BoltzTraP2, band interpolation and Boltzmann transport (14 atoms, 6 bands, 382 irreducible k-points): 10 s on 4 vCPUs (AMD EPYC).", "Together these used 1.7 vCPU-hours."]}}